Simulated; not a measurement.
{"formula": "NaEu3(SO4)4", "space_group": "Pm", "property": "band gap", "method": {"name": "HSE06, without phonons or spin–orbit coupling", "program": "dft", "known_error": "In our tests HSE06 gave no result for about one crystal in 500."}, "notes": ["The remaining notes are on the crystal's structure and ground state.", "r²SCAN puts Eu's filled 4f levels too high, which narrows the gap of a compound of divalent Eu or closes it, and its volume can be 5% too small.", "Without a U, r²SCAN can turn an insulating oxide or halide with moments into a metal.", "r²SCAN can choose the wrong magnetic order in a metal."], "caution": "The crystal's structure or ground state is in some doubt; see the notes after the results.", "structure": {"cell": {"a": 6.789, "b": 5.329, "c": 8.162, "beta": 89.87}, "sites": [["Na", "1a", -0.0079, 0, -0.0147], ["Eu", "1a", 0.1584, 0, 0.4793], ["Eu", "1b", 0.4758, 0.5, 0.1075], ["Eu", "1b", 0.6687, 0.5, 0.6156], ["S", "1a", 0.5021, 0, 0.858], ["S", "1a", 0.6409, 0, 0.3542], ["S", "1b", 0.0029, 0.5, 0.2352], ["S", "1b", 0.1382, 0.5, 0.7313], ["O", "1a", 0.3671, 0, 0.9992], ["O", "1a", 0.4012, 0, 0.6989], ["O", "1a", 0.7395, 0, 0.1969], ["O", "1a", 0.779, 0, 0.495], ["O", "1b", 0.2349, 0.5, 0.8907], ["O", "1b", 0.2857, 0.5, 0.596], ["O", "1b", 0.8535, 0.5, 0.1066], ["O", "1b", 0.9116, 0.5, 0.3996], ["O", "2c", 0.0111, 0.2746, 0.7137], ["O", "2c", 0.1327, 0.2755, 0.2216], ["O", "2c", 0.5114, 0.2264, 0.3711], ["O", "2c", 0.6271, 0.2293, 0.8673]], "relaxed_in": "r²SCAN", "starting_structure": "a guess, made by putting other elements into another crystal's structure, and relaxing or resizing it with learned potentials"}, "values": {"band_gap_eV": null}, "ground_state": {"method": "r²SCAN", "program": "dft", "energy_above_hull_meV_per_atom": 0, "band_gap_eV": 0.0, "magnetic_order": "antiferromagnetic", "kind_of_order_is_decided_in_this_method": false}, "notes_on_the_results": {"notes": ["HSE06 gave no result. The electrons did not reach self-consistency.", "The remaining notes are on the crystal's structure and ground state.", "The magnetic order is undecided, since the lowest states are too close to rank with confidence.", "The ground state's Fermi level lies less than 0.1 eV below a gap of about 3.8 eV, with 2 holes between them for every 48 atoms. A functional without exact exchange, or a high symmetry, can spread out a carrier that the real crystal traps."]}, "run_times": {"this_property": ["HSE06 single point with band energies, with its SCF unconverged, 4 runs (48 atoms, 30 k-points, bands at 6 k-points, spin-polarised): 7.5 to 14 min each on 32 vCPUs (Intel Xeon), summing to 43 min.", "PBEsol+U single point, with its SCF unconverged (48 atoms, 9 k-points, spin-polarised): 1.9 min on 16 vCPUs (Intel Xeon).", "PBEsol+U single point (48 atoms, 9 k-points, spin-polarised): 28 min on 16 vCPUs (Intel Xeon).", "PBEsol+U search for the lowest filling of the orbitals (48 atoms, 9 k-points, spin-polarised, light settings): 25 min on 16 vCPUs (Intel Xeon).", "PBEsol+U single point (48 atoms, 9 k-points, spin-polarised): 38 s on 4 vCPUs (Intel Xeon).", "Together these used 37 vCPU-hours."]}}